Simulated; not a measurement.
{"property": "cleavage with guests", "host": "Mo", "host_structure": "bcc", "plane": "(1 0 0)", "guest": "Nb on Mo sites", "coverage": "2.52 per nm², which is 1 in 4 of the plane's own cells", "series": ["The cleavage of bcc Mo on (1 0 0), with guests on Mo sites, 1 in 4 cells", "The cleavage of bcc Mo on (1 0 0), with Nb on Mo sites"], "definition": "The guests lie in an ordered sheet at the cut. The work of separation is the energy to part the crystal at a cut, per unit area, and so is the sum of the two new faces' energies. The rigid one moves the two sides apart with no atom relaxed, and the traction is its slope with the opening. The relaxed work's change for each guest is the guest's energy on the new face less that in the crystal, which is the segregation energy in Rice and Wang's theory of embrittlement. A negative one weakens the crystal. The number of guests is fixed, as in a fast fracture, and every cell is neutral. The relaxed work takes them from their lowest form in the crystal to their lowest on a face, and the rigid one parts the crystal as it has relaxed around them. The rigid values are those of one cut. The cut one layer further along, or one that leaves the guests on the other half, can be weaker. Other defects of the same atoms in the crystal, such as an interstitial guest beside a vacancy, weren't searched, and may be lower. The z axis is the plane's normal, so a slab's upper face is (1 0 0).", "method": "r²SCAN in VASP 6.6.1 (a patched build), on 40 sites that are 15.8 Å thick, in a cell of 6.30 × 6.30 Å, with about 12.5 Å of vacuum once they're apart. The learned potential PET-MAD ranked the plane's cuts, of which r²SCAN's lowest was taken, and searched the clean faces for a reconstruction in this cell. It then relaxed the guest from the faces' outermost Mo sites, and from each sort of Mo site in the crystal, in 22 relaxations. r²SCAN relaxed the lowest forms, and every value and structure here is DFT's. In the crystal the plane's lattice and the cell's lean were held, and its height relaxed on the coarser mesh, so the traction at no opening isn't quite zero. Moments were tried with the guest in the crystal and on a face. In the guest's relaxations, the host's own atoms were given moments only on a face whose clean form has some. Proposed forms in which a layer peels off, or a whole dense plane of a clean face slides onto other sites, were left out, since in a metastable crystal they begin another phase. The slab's middle, with 8 of its atoms, was held as in the crystal. The rest was relaxed on 18 k-points, and the energy is on 49 k-points, with Methfessel–Paxton smearing of 0.16 eV and, where its faces differ, a dipole correction. A relaxation had that only if the slab has a gap and its two vacuum levels differ by over 1 eV. The closed cell has the same points in the plane, and its cut was opened by lengthening its third vector, with fewer points along that as it opens, which can move the curve's tail by up to 3% of the work. All values are from plane waves to 600 eV and the PAW datasets Mo_sv_GW and Nb_sv_GW. Stresses were corrected for the basis's Pulay stress. Moments, parallel on each face, were tried on any d elements among the atoms that lose bonds. A magnetic state is given if it's over 4 meV lower, so where moments are just setting in, a traction can be too high by a few per cent of the peak. PBEsol, RPBE and r²SCAN+rVV10 repeated the key energies, and the traction at r²SCAN's peak, as single points on its structures, strained to their own lattices, but for r²SCAN+rVV10, which is on r²SCAN's. The other functionals had the starting moments of r²SCAN's magnetic states, and tried no others. Bader's charges are from critic2. Neighbours are listed out to 3.33 Å, or to 1.22 times the nearest one's distance if that is more, and gaps are those on the k-mesh. There is no spin–orbit coupling, zero-point motion or temperature.", "known_errors": "On the cases calculated so far, the main method missed its check against published measurements, most of them taken from abstracts or at second hand: against solutes' measured enthalpies of segregation to elements' surfaces, the sign was right in 63 of 69. The size was off by 85% (0.33 eV) at the median of 30, and typically 1.7 times the measured one, and the order was right in 87% of the pairs whose measurements differ by over 30%. In a few tests, a finer k-mesh, a thicker slab or single points in a second code, our DFT code, moved a guest's change in the relaxed work by about 0.01 eV, or under 1% of its cell's work. A harder search of 9 random cases moved none by over 0.01 eV. Those forms are included, but a face, or a guest on a site, may have a lower one too. The changes in the rigid work and the traction depend far more on the guest's form, and on how it lies to the cut: with N in AlN, two equally low forms give the first as 0.0 and −1.0 eV. ", "doubts": ["Some of these results are doubtful; see the notes after them."], "change_in_the_relaxed_work_eV_per_guest": {"r2SCAN": -0.1, "PBEsol": -0.12, "RPBE": -0.07, "r2SCAN+rVV10": -0.12}, "agreement_on_that_change": "The methods agree on the sign. They span 0.05 eV, or 49% of their mean size.", "change_in_the_relaxed_work_percent": {"r2SCAN": -0.6, "PBEsol": -0.7, "RPBE": -0.5, "r2SCAN+rVV10": -0.7}, "change_in_the_rigid_work_eV_per_guest": {"r2SCAN": -0.27, "PBEsol": -0.21, "RPBE": -0.15, "r2SCAN+rVV10": -0.28}, "change_in_the_peak_traction_percent": {"r2SCAN": -1.6, "PBEsol": -1.5, "RPBE": -1.5, "r2SCAN+rVV10": -1.6}, "agreement_on_the_traction's_change": "A method is within 1.5 percentage points of zero, so the sign is unsure. The methods span 0.1 percentage points, or 6% of their mean size.", "relaxed_work_of_separation_J_per_m2": {"with_guests": {"r2SCAN": 6.76, "PBEsol": 7.03, "RPBE": 5.93, "r2SCAN+rVV10": 7.43}, "clean": {"r2SCAN": 6.81, "PBEsol": 7.08, "RPBE": 5.96, "r2SCAN+rVV10": 7.48}}, "peak_traction_GPa": {"with_guests": {"r2SCAN": 42.2, "PBEsol": 41.6, "RPBE": 36.6, "r2SCAN+rVV10": 43.9}, "clean": {"r2SCAN": 42.9, "PBEsol": 42.2, "RPBE": 37.1, "r2SCAN+rVV10": 44.6}}, "cut": {"bonds_broken_in_the_cell": "16 Mo–Mo of 2.73 Å, 8 Mo–Mo of 3.15 Å", "outermost_atoms": "4 Mo on both faces", "gap_between_its_atomic_planes_ang": 1.58}, "perfect_crystal_r2SCAN": {"space_group": "Im-3m (229)", "conventional_cell_to_which_the_indices_refer": {"a_ang": 3.151}, "atoms": [{"element": "Mo", "neighbours_ang": "8 Mo at 2.729, 6 Mo at 3.151", "bader_charge_e": 0.0}]}, "guest_in_the_crystal_r2SCAN": {"distance_from_the_cut's_middle_ang": 0.8, "neighbours_ang": "8 Mo at 2.747, 4 Mo at 3.151, 2 Mo at 3.167", "bader_charge_e": 0.66, "expansion_along_the_normal_ang": 0.03, "starts_on_the_coarser_mesh": [{"start": "one of the search's", "ended": "as the one given"}], "structure": {"cell_ang": [[6.303, 0.0, 0.0], [0.0, 6.303, 0.0], [0.0, 0.0, 15.784]], "atoms_ang": ["Mo 1.568 -1.568 0.802", "Mo 3.151 -3.151 2.377", "Mo 4.727 -4.727 3.952", "Mo 6.303 -6.303 5.523", "Mo 7.878 -7.878 7.103", "Mo 9.454 -9.454 8.677", "Mo 11.030 -11.030 10.254", "Mo 12.606 -12.606 11.842", "Mo 14.173 -14.173 13.404", "Mo 1.568 1.568 0.802", "Mo 3.151 0.000 2.376", "Mo 4.727 -1.576 3.952", "Mo 6.303 -3.151 5.526", "Mo 7.878 -4.727 7.103", "Mo 9.454 -6.303 8.680", "Mo 11.030 -7.879 10.254", "Mo 12.606 -9.454 11.830", "Mo 14.173 -11.038 13.404", "Mo 15.757 -12.606 14.995", "Mo 4.735 -1.568 0.802", "Mo 6.303 -3.151 2.376", "Mo 7.879 -4.727 3.952", "Mo 9.454 -6.303 5.526", "Mo 11.030 -7.878 7.103", "Mo 12.606 -9.454 8.680", "Mo 14.181 -11.030 10.254", "Mo 15.757 -12.606 11.830", "Mo 17.340 -14.173 13.404", "Mo 18.908 -15.757 14.995", "Mo 4.735 1.568 0.802", "Mo 6.303 0.000 2.364", "Mo 7.879 -1.576 3.952", "Mo 9.454 -3.151 5.529", "Mo 11.030 -4.727 7.103", "Mo 12.606 -6.303 8.683", "Mo 14.181 -7.879 10.254", "Mo 15.757 -9.454 11.828", "Mo 17.340 -11.038 13.404", "Mo 18.908 -12.606 14.995", "Nb 15.757 -15.757 14.995"]}}, "guest_on_a_face_r2SCAN": {"face": "upper", "height_over_the_host's_outermost_atom_ang": 0.1, "neighbours_ang": "1 Mo at 2.551, 2 Mo at 2.727, 2 Mo at 2.880, 1 Mo at 2.896, 1 Mo at 3.154", "bader_charge_e": 0.43, "work_function_eV": {"upper_face": 3.9, "lower_face": 3.98}, "starts_on_the_coarser_mesh": [{"start": "one of the search's", "energy_eV": 0.01}, {"start": "a trial of moments", "ended": "as the one given"}], "structure": {"cell_ang": [[6.303, 0.0, 0.0], [0.0, 6.303, 0.0], [0.0, 0.0, 26.7]], "atoms_ang": ["Mo 1.750 -1.404 6.366", "Mo 3.143 -3.161 7.798", "Mo 4.731 -4.725 9.408", "Mo 6.304 -6.303 10.964", "Mo 7.879 -7.879 12.553", "Mo 9.455 -9.455 14.128", "Mo 11.028 -11.034 15.713", "Mo 12.602 -12.610 17.288", "Mo 14.186 -14.181 18.873", "Mo 1.404 1.403 6.364", "Mo 3.164 0.011 7.796", "Mo 4.726 -1.578 9.409", "Mo 6.307 -3.151 10.964", "Mo 7.879 -4.728 12.553", "Mo 9.455 -6.303 14.128", "Mo 11.027 -7.882 15.709", "Mo 12.610 -9.455 17.271", "Mo 14.162 -11.050 18.888", "Mo 15.971 -12.468 20.315", "Mo 4.555 -1.749 6.366", "Mo 6.315 -3.140 7.796", "Mo 7.876 -4.731 9.407", "Mo 9.456 -6.300 10.964", "Mo 11.030 -7.879 12.553", "Mo 12.606 -9.455 14.128", "Mo 14.181 -11.031 15.714", "Mo 15.758 -12.602 17.271", "Mo 17.317 -14.198 18.858", "Mo 19.047 -15.544 20.315", "Mo 4.900 1.749 6.366", "Mo 6.295 -0.009 7.796", "Mo 7.882 -1.573 9.408", "Mo 9.457 -3.150 10.965", "Mo 11.030 -4.728 12.553", "Mo 12.606 -6.303 14.128", "Mo 14.178 -7.881 15.713", "Mo 15.748 -9.464 17.286", "Mo 17.334 -11.026 18.873", "Mo 18.727 -12.788 20.330", "Nb 15.598 -15.917 20.433"]}}, "clean_slab_r2SCAN": {"work_function_eV": 3.97, "largest_move_from_the_crystal's_sites_ang": 0.27, "gain_over_the_plane's_own_cell_by_reconstructing_J_per_m2": 0.15}, "rigid_opening_with_guests_r2SCAN": {"columns": ["opening_ang", "energy_J_per_m2", "traction_GPa", "largest_moment_muB"], "rows": ["0 | 0.0 | -0.56 | –", "0.25 | 0.426 | 30.8 | –", "0.45 | 1.157 | 40.4 | –", "0.65 | 1.992 | 42.2 | –", "0.9 | 3.024 | 39.5 | –", "1.4 | 4.718 | 28.6 | –", "2.2 | 6.289 | 12.1 | 0.81", "apart | 7.466 | – | 0.99"]}, "rigid_opening_clean_r2SCAN": {"columns": ["opening_ang", "energy_J_per_m2", "traction_GPa", "largest_moment_muB"], "rows": ["0 | 0.0 | -0.46 | –", "0.25 | 0.418 | 31.0 | –", "0.45 | 1.153 | 40.9 | –", "0.65 | 2.0 | 42.9 | –", "0.9 | 3.052 | 40.6 | –", "1.4 | 4.792 | 29.3 | –", "2.2 | 6.391 | 12.4 | 0.62", "apart | 7.573 | – | 0.74"]}, "notes_on_the_results": {"doubts": ["From either of two starts, a single point for PBEsol's value kept under half the moments of the state that it repeats, so it may be another magnetic state's.", "From either of two starts, a single point for RPBE's value kept under half the moments of the state that it repeats, so it may be another magnetic state's.", "From either of two starts, a single point for r²SCAN's value kept under half the moments of the state that it repeats, so it may be another magnetic state's.", "From either of two starts, a single point for r²SCAN+rVV10's value kept under half the moments of the state that it repeats, so it may be another magnetic state's.", "r²SCAN gave the host's atoms at the faces moments of up to 0.99 μB, though the crystal isn't a magnet. It tends to overstate metals' magnetism."]}, "run_times": ["r²SCAN relaxation of the crystal, in VASP (1 atoms): 178 s on 16 vCPUs (AMD EPYC).", "a search of cuts and their faces on the learned potential PET-MAD (10 atoms): 68 s on 16 vCPUs (Intel Xeon).", "r²SCAN relaxation of a slab, in VASP (10 atoms): 504 s on 16 vCPUs (AMD EPYC).", "r²SCAN trial of moments, in VASP (10 atoms): 2,384 s on 16 vCPUs (AMD EPYC).", "r²SCAN relaxation of a slab, from a shake, in VASP (10 atoms): 1,091 s on 16 vCPUs (AMD EPYC).", "a search of faces in a wider cell on the learned potential PET-MAD (40 atoms): 252 s on 16 vCPUs (Intel Xeon).", "r²SCAN relaxation of a slab, in VASP, 4 runs (40 atoms): 1,081 to 14,116 s each on 32 vCPUs (AMD EPYC).", "r²SCAN trial of moments, in VASP, 2 runs (40 atoms): 2,150 to 6,161 s each on 32 vCPUs (AMD EPYC).", "r²SCAN relaxation of a slab, from a shake, in VASP (40 atoms): 6,433 s on 32 vCPUs (AMD EPYC).", "a search of a guest's sites on the learned potential PET-MAD (40 atoms): 94 s on 16 vCPUs (AMD EPYC).", "r²SCAN single point of the closed cell, in VASP, 3 runs (40 atoms): 1,000 to 1,833 s each on 32 vCPUs (AMD EPYC).", "r²SCAN single point of a slab, in VASP, 5 runs (40 atoms): 3,921 to 18,430 s each on 32 vCPUs (AMD EPYC, Intel Xeon).", "r²SCAN single point of a partly opened cut, in VASP, 12 runs (40 atoms): 1,278 to 8,325 s each on 32 vCPUs (AMD EPYC).", "PBEsol relaxation of the crystal, in VASP (1 atoms): 78 s on 16 vCPUs (AMD EPYC).", "PBEsol single point of the closed cell, in VASP, 2 runs (40 atoms): 855 to 1,046 s each on 32 vCPUs (AMD EPYC, Intel Xeon).", "PBEsol single point of a slab, in VASP, 7 runs (40 atoms): 1,994 to 10,232 s each on 32 vCPUs (AMD EPYC, Intel Xeon).", "PBEsol single point of a partly opened cut, in VASP, 2 runs (40 atoms): 907 to 1,124 s each on 32 vCPUs (Intel Xeon).", "RPBE relaxation of the crystal, in VASP (1 atoms): 36 s on 16 vCPUs (AMD EPYC).", "RPBE single point of the closed cell, in VASP, 2 runs (40 atoms): 843 to 942 s each on 32 vCPUs (AMD EPYC, Intel Xeon).", "RPBE single point of a slab, in VASP, 7 runs (40 atoms): 1,734 to 7,049 s each on 32 vCPUs (AMD EPYC, Intel Xeon).", "RPBE single point of a partly opened cut, in VASP, 2 runs (40 atoms): 847 to 1,184 s each on 32 vCPUs (AMD EPYC).", "r²SCAN+rVV10 single point of the closed cell, in VASP, 2 runs (40 atoms): 1,224 to 1,445 s each on 32 vCPUs (AMD EPYC).", "r²SCAN+rVV10 single point of a slab, in VASP, 5 runs (40 atoms): 1,966 to 13,904 s each on 32 vCPUs (AMD EPYC, Intel Xeon).", "r²SCAN+rVV10 single point of a partly opened cut, in VASP, 2 runs (40 atoms): 1,561 to 1,623 s each on 32 vCPUs (AMD EPYC, Intel Xeon).", "r²SCAN relaxation of the crystal with its guest, in VASP (40 atoms): 3,041 s on 32 vCPUs (AMD EPYC)."]}